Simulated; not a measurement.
{"property": "nucleation of a metal on a surface: a small cluster, flat against heaped", "metal": "Au", "atoms": 3, "substrate": "TiN(111), with a full layer of NH in the places of the next N", "series": ["Au clusters on TiN(111), with a full layer of NH in the places of the next N, by the number of atoms", "Clusters of 3 atoms on TiN(111), with a full layer of NH in the places of the next N, by the metal", "Clusters of 3 Au atoms, by the substrate"], "slab": "The slab was cut from the bulk crystal, with 7 atomic layers, of which 4 are Ti. The lowest 3 are held at the bulk's places. A held layer of O covers its back. Its cell has 120 atoms. The full, ordered layer is an idealised ending.", "method": "Plane-wave PAW DFT, with a dipole correction, a 3×3 k-mesh and 0.15 eV of Gaussian smearing, from which the energies are extrapolated to none. r²SCAN+rVV10 (cutoff 570 eV) chose the structures. RPBE (510 eV) and PBEsol (510 eV) relaxed those again wherever they give a value, with no wider search. All are on r²SCAN+rVV10's lattice. In the DFT code each final energy had a search for lower electronic states with collinear spins, which doesn't try every magnetic order. There is no spin–orbit, zero-point or thermal term, and no vibrations were calculated. The free atom is in each method's lowest state, which needn't be the real atom's.", "search": "The learned potentials PET-MAD-S v1.6.0 and PET-OMat-S v1.0.0 (with D3) and a third one relaxed 370 random, grown and altered starts, and any that split or came within 4.3 Å of its periodic image was dropped. r²SCAN+rVV10 at 450 eV on a 2×2 k-mesh shifted off Γ began to relax 17 of their low structures, and went on with 8, of which 4 had the full settings. A potential also chose some of the relaxations' steps, but every structure here ends on DFT's own forces (at most 0.06 eV/Å, or 0.08 in the other relaxed methods).", "definitions": "A cluster is heaped if an atom sits on top of others, or stands over 1.2 Å above one and clearly further from the slab, so an upright one counts. Any other is called flat, and can be tilted, puckered or even three-dimensional. Either may be a saddle. One under which a bond of the slab has parted counts apart, as reacted. Reactions, alloying and defects weren't searched for. But for their difference, the energies are of the lower of flat and heaped, and a positive binding is a gain.", "known_errors": "This method missed our own marks against measurements. In r²SCAN+rVV10, dimers' binding on metals had a median error of 47% (0.09 eV; always guessing the measured median gives 34%), too strong in 6 of 14, with the right sign in 10 of 11 changes over 0.1 eV. Lone atoms' binding, nearly all on metals, had a median error of 26% (0.53 eV; always guessing the measured median gives 15%), too strong in 21 of 26, with the right sign in 48 of 62 changes over 0.1 eV. Whether the flat cluster of six is the lower gave the observed wetting in 50 of 59 pairs, and wrongly said 'wets' in 9 and 'does not wet' in 0, while guessing that metals alone are wetted gets 50. No nitride, silica or passivated face was among these. A search of twice the effort from another seed, on 25 random pairs of this sort, ended over 0.1 eV lower for 8 of 129 structures and as much higher for 1 (by at most 1.2 eV, or 11% of that one's binding against free atoms). It found 6 forms that the first hadn't, and missed 3. With a denser mesh (and a metal one layer thicker) or a wider sheet, the binding per atom of 12 clusters of four against free atoms moved by at most 0.09 eV (2%). Heaped less flat moved by at most 0.11 eV (10% of its mean size), but for one case whose new search missed the lowest heap, by 2.0 eV.", "doubts": ["Some of these results are doubtful; see the notes after them."], "energies_eV": {"heaped less flat, for the whole cluster (positive if flat is lower)": {"r²SCAN+rVV10": 0.82, "RPBE": 1.07, "PBEsol": 0.56}, "binding per atom, against lone adatoms": {"r²SCAN+rVV10": 0.59, "RPBE": 0.49, "PBEsol": 0.52}, "binding of the last atom, against a lone adatom": {"r²SCAN+rVV10": 1.12, "RPBE": 1.08, "PBEsol": 0.89}, "energy per atom over the bulk metal": {"r²SCAN+rVV10": 1.52, "RPBE": 0.83, "PBEsol": 1.49}, "binding per atom, against free atoms": {"r²SCAN+rVV10": 2.3, "RPBE": 1.62, "PBEsol": 2.24}}, "agreement_on_the_sign": {"heaped less flat, for the whole cluster (positive if flat is lower)": "all 3 methods agree", "binding per atom, against lone adatoms": "all 3 methods agree"}, "structures_in_r²SCAN+rVV10": {"surface_cell_ang": [[10.35, 0.0], [-5.17, 8.96]], "flat": {"shape": "a line", "raised_atoms": 0, "distances_between_neighbours_ang": [2.54, 2.54], "each_atom's_nearest_in_the_slab_ang": ["H 2.36, H 2.43", "H 2.30, H 2.59", "H 2.30, H 2.62"], "heights_over_the_clean_slab's_highest_atom_but_H_ang": [2.99, 2.96, 2.99], "largest_move_of_a_slab_atom_but_H_ang": 0.04, "bader_charge_e": -0.66, "atoms'_Hirshfeld_moments_muB": [0.0, 0.0, 0.0], "moment_of_the_cell_muB": 0.0, "work_function_eV": 4.89, "binding_within_the_cluster_lifted_off_and_frozen_eV": 3.86, "binding_of_that_frozen_cluster_to_the_slab_eV": 3.04, "distance_to_its_periodic_image_ang": 6.4, "atoms_from_its_middle_ang": ["Au -0.03 -2.54 0.01", "Au 0.00 0.00 -0.02", "Au 0.03 2.54 0.01"], "nearest_slab_atoms_ang": ["H -1.16 -0.26 -1.98", "H -1.15 2.65 -1.97", "H -1.17 -3.13 -1.97", "H 1.14 -1.78 -1.98", "H 1.16 1.25 -1.98", "H 1.24 4.09 -1.97", "H 1.28 -4.67 -1.96", "N -1.29 -0.27 -3.01", "N -1.29 2.72 -3.00", "N -1.29 -3.25 -2.99", "N 1.28 -1.76 -3.00"]}, "heaped": {"shape": "planar", "raised_atoms": 1, "distances_between_neighbours_ang": [2.53, 2.68, 2.83], "each_atom's_nearest_in_the_slab_ang": ["H 2.11", "H 3.92", "N 2.13, H 2.30"], "heights_over_the_clean_slab's_highest_atom_but_H_ang": [2.74, 4.45, 2.0], "largest_move_of_a_slab_atom_but_H_ang": 0.13, "bader_charge_e": -0.3, "atoms'_Hirshfeld_moments_muB": [-0.1, -0.1, 0.0], "moment_of_the_cell_muB": -0.2, "work_function_eV": 4.31, "binding_within_the_cluster_lifted_off_and_frozen_eV": 3.95, "binding_of_that_frozen_cluster_to_the_slab_eV": 2.13, "distance_to_its_periodic_image_ang": 7.7, "atoms_from_its_middle_ang": ["Au 0.81 -1.38 -0.32", "Au -0.25 0.40 1.38", "Au -0.56 0.98 -1.06"], "nearest_slab_atoms_ang": ["H 1.44 -2.47 -2.01", "N -1.05 1.86 -2.94", "H -1.46 2.63 -2.40", "H -0.92 -1.34 -2.06", "H 1.65 0.15 -2.06", "N -1.03 -1.21 -3.08", "N 1.59 0.31 -3.08", "Ti -0.18 0.35 -4.04", "N 1.55 -2.65 -3.07", "H -3.53 0.34 -2.05", "H 1.51 3.25 -2.05"]}}, "lone_adatom": {"binding_against_the_free_atom_eV": {"r²SCAN+rVV10": 1.71, "RPBE": 1.13, "PBEsol": 1.72}, "in_r²SCAN+rVV10": {"each_atom's_nearest_in_the_slab_ang": ["H 2.22, H 2.22, H 2.22"], "heights_over_the_clean_slab's_highest_atom_but_H_ang": [2.69], "largest_move_of_a_slab_atom_but_H_ang": 0.05, "bader_charge_e": -0.55, "atoms'_Hirshfeld_moments_muB": [0.0], "moment_of_the_cell_muB": 0.0, "work_function_eV": 4.43}}, "free_atom's_unpaired_electrons": {"r²SCAN+rVV10": 1.0, "RPBE": 1.0, "PBEsol": 1.0}, "bulk_metal_cohesive_energy_eV": {"r²SCAN+rVV10": 3.82, "RPBE": 2.46, "PBEsol": 3.73}, "clean_slab_in_r²SCAN+rVV10": {"work_function_eV": 2.51}, "other_runs": "Those of the lone adatom, the clean slab and the other references are in this pair's record of two atoms, and each smaller cluster's in its own.", "notes_on_the_results": {"doubts": ["The lone adatom is only metastable. A separate search found one that stretches or opens a bond of the surface, and is more strongly bound by 0.83 eV in r²SCAN+rVV10 (33% of its binding) and 0.43 eV in RPBE (27% of its binding)."]}, "run_times": ["relaxations with a learned potential, and not DFT, 4 runs (123 atoms): 2 to 9 s each on one shared H100.", "search for a cluster's structures on the learned potential PET-MAD-S v1.6.0 (123 atoms): 438 s on 8 vCPUs (AMD EPYC).", "search for a cluster's structures on the learned potential PET-OMat-S v1.0.0 (123 atoms): 493 s on 8 vCPUs (AMD EPYC).", "r²SCAN+rVV10 points of a first look at a cluster, in the DFT code, 6 runs (123 atoms): 127 to 198 s each on 8 vCPUs (AMD EPYC 9755).", "r²SCAN+rVV10 points of a first look at a cluster (first steps chosen on PET-MAD-S v1.6.0, corrected to them), in the DFT code, 4 runs (123 atoms): 145 to 325 s each on 8 vCPUs (AMD EPYC 9755, Intel Xeon).", "r²SCAN+rVV10 points of a first look at a cluster (first steps chosen on PET-OMat-S v1.0.0, corrected to them), in the DFT code, 7 runs (123 atoms): 140 to 254 s each on 8 vCPUs (AMD EPYC 9755).", "r²SCAN+rVV10 points that relax a cluster (first steps chosen on PET-OMat-S v1.0.0, corrected to them), in the DFT code, 2 runs (123 atoms): 102 to 146 s each on 8 vCPUs (AMD EPYC 9755).", "r²SCAN+rVV10 points that relax a cluster, with the search for lower states (first steps chosen on PET-MAD-S v1.6.0, corrected to them), in the DFT code, 3 runs (123 atoms): 852 to 1,507 s each on 32 vCPUs (AMD EPYC 9755, Intel Xeon).", "r²SCAN+rVV10 points that relax a cluster, with the search for lower states, in the DFT code (123 atoms): 2,273 s on 32 vCPUs (AMD EPYC 9755).", "RPBE points that relax a cluster, with the search for lower states (first steps chosen on PET-MAD-S v1.6.0, corrected to them), in the DFT code (123 atoms): 651 s on 32 vCPUs (AMD EPYC 9755).", "PBEsol points that relax a cluster, with the search for lower states (first steps chosen on PET-MAD-S v1.6.0, corrected to them), in the DFT code (123 atoms): 480 s on 32 vCPUs (AMD EPYC 9755).", "r²SCAN+rVV10 single points of a cluster lifted off its slab, with the search for lower states, in the DFT code, 2 runs (3 atoms): 76 to 118 s each on 8 vCPUs (AMD EPYC 9755, Intel Xeon).", "RPBE points that relax a cluster, with the search for lower states, in the DFT code (123 atoms): 1,512 s on 32 vCPUs (AMD EPYC 9755).", "PBEsol points that relax a cluster, with the search for lower states, in the DFT code (123 atoms): 392 s on 32 vCPUs (Intel Xeon)."]}